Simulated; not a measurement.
{"reaction": "HfCpCl3 + SiH3NHSiH3 → Hf(N(SiH3)2)CpCl2 + HCl", "site": "SiH3NHSiH3 stands for an imide bridge. The surface is silicon nitride.", "what": "Exchange. It breaks Hf–Cl and H–N, and makes Hf–N and H–Cl.", "abbreviations": {"Cp": "cyclopentadienyl, C5H5"}, "about": "In area-selective deposition, unwanted growth often starts at a few sites or flaws of the surface that should stay bare. This is one first reaction at such a site, of a precursor, a fragment of one, an inhibitor, a co-reactant or a by-product. The second reactant is a small molecule that stands for one site of a surface, and its other groups only cap the bonds that would go on into the solid. It's free in the gas, so it lacks the solid's stiffness, crowding and neighbouring sites, and a cap that bends round and binds can set a value or a trend. Each molecule is taken as a monomer, though some dimerise, as many of Al's do. The entropies and rates are those of two free molecules, so they don't give a chance of sticking to a surface. The reaction was listed by rule, so the same pair may react faster in another way, and its molecules may never have been made. A complex may be held by a cap, and needn't be the lowest. Formulas show which atoms were joined at the start, and no multiple bonds.", "method": {"program": "PySCF 2.15.1, in Gaussian basis sets with density fitting. Elements beyond Kr have scalar-relativistic core potentials, and lighter ones no relativity.", "search": "The learned potential OrbMol-v2 searched each molecule's shapes, conformers and spins. It sought the path from random guesses with the bonds half made, and by drawing the free molecules together, and followed each saddle down on both sides. Isomers of one complex are taken to interconvert freely.", "structures": "The lowest few forms of each molecule and the lowest path's saddles were relaxed in ωB97X-D3(BJ), in def2-TZVP with def2-SVP on C and H. So were that path's intermediates, and the reactants' complex and the deepest one where the potential binds them by over 34 kJ/mol, in one whole spin. That functional also gave the harmonic vibrations (by finite differences), the dipoles, the Mayer bond orders and the Hirshfeld charges, whose free atoms are spherical, spin-restricted Hartree–Fock ones.", "energies": "Single points on those structures in def2-TZVPD, with no counterpoise correction. ωB97M-V is the main method, and each molecule has the spin that is lowest in it. Open shells are unrestricted, and so is a singlet saddle, pair's complex or molecule with a partly filled d shell, where ωB97X-D3(BJ) finds that lower. Those states were tested for stability only in that functional, from which the others start. The d⁰ molecules of Cr, Ru and Os were tested too, unless a doubt says otherwise, but are taken as open shells only where all four functionals prefer that by 8 kJ/mol or more, since exact exchange favours it. Other singlet molecules are restricted and untested. r²SCAN has no exact exchange, and usually puts barriers too low. Spin–orbit coupling is left out, but for the levels of free O, OH and halogen atoms, which are from separate first-order PBE0 runs in our DFT code.", "thermal_terms": "Ideal gases at 1 bar, of rigid rotors with unscaled harmonic vibrations, each in one conformer. The entropy of modes under about 100 cm⁻¹ is damped by Grimme's formula. All the methods share these terms.", "rates": "Transition-state theory from the free reactants over each saddle, with Eckart's tunnelling. That is in series with their meeting, as hard spheres 5 Å across, and with the products' parting, by detailed balance with such a meeting (or for a single product, with its falling apart at kT/h). They're forward rates, in the limit of high pressure, with any complex in a steady state. An error of 10 kJ/mol changes one eightfold at 300 °C. The shared entropies' error can be tenfold too, and isn't in the spread."}, "known_errors": ["Against measurements on small molecules, ωB97M-V missed three of our five marks. Its reaction enthalpies are off by 7 kJ/mol on average (8%) in 27 cases with no transition metal, which passed, and by 20 (24%) in 14 with one, which missed. Its 16 rates of abstraction are off threefold on average, which passed. Its 12 other rates are off twentyfold, and their changes between like cases by 106%, which missed. The worst are its only two of transition metals: Ti(NMe2)4 with NH3 is ten million times too slow, for no known reason, and Fe(CO)4 with H2, which changes spin, 20,000 times too fast. Its 20 activation energies are off by 7 kJ/mol (42%), which missed. In that order CCSD(T), which lacks that Ti case, is off by 6%, 16%, elevenfold, eightfold and 21%. Four more cases have no calculated rate. Nearly all the rates are of silanes and germanes, and none is of Mo, W, Ru, Rh or Ir, nor of an exchange between centres, a silylation, an addition to an oxo or a transfer of O.", "In 47 random cases with a rate, most of them small, a separate search from other random starts gave one over ten times higher in 1 (2%), by 300,000 times, and over ten times lower in 2.", "DFT refines only the potential's lowest saddle for a stage, unless that fails. ", "No site's model was checked against a measurement on a surface. So a small difference between two sites may be chance."], "molecules": {"HfCpCl3": {"spin": "singlet", "reacting_bonds": ["Hf–Cl 2.35 Å, order 1.10"], "charges_e": ["Hf +0.56"], "dipole_D": 4.32, "symmetry_number": 1}, "SiH3NHSiH3": {"spin": "singlet", "reacting_bonds": ["H–N 1.01 Å, order 0.91"], "dipole_D": 0.92, "symmetry_number": 2}, "Hf(N(SiH3)2)CpCl2": {"spin": "singlet", "reacting_bonds": ["Hf–N 2.04 Å, order 0.99"], "charges_e": ["Hf +0.60"], "dipole_D": 3.34, "symmetry_number": 1}, "HCl": {"spin": "singlet", "reacting_bonds": ["H–Cl 1.28 Å, order 0.99"], "dipole_D": 1.26, "symmetry_number": 1}}, "reaction_enthalpy_at_298_K_kJ_mol": {"ωB97M-V": 64.8, "PW6B95-D3(BJ)": 62.1, "PBE0-D3(BJ)": 66.2, "r²SCAN-D4": 69.3, "range": "7.2 kJ/mol, 11% of their mean size", "signs": "agree"}, "of_which_zero_point_kJ_mol": -8.3, "reaction_entropy_at_298_K_J_mol_K": -50.0, "ωB97M-V_reaction_free_energy_at_1_bar_kJ_mol": {"100 °C": 83.4, "200 °C": 88.1, "300 °C": 92.6, "400 °C": 97.0}, "paths": [{"whole_spin": "singlet", "tries": 160, "path": "The lowest found. A lower one may exist.", "stages": [{"imaginary_mode_cm-1": "152i", "enthalpy_over_the_free_reactants_at_298_K_kJ_mol": {"ωB97M-V": 67.8, "PW6B95-D3(BJ)": 62.8, "PBE0-D3(BJ)": 61.2, "r²SCAN-D4": 64.1, "range": "6.6 kJ/mol, 10% of their mean size", "signs": "agree"}, "of_which_zero_point_kJ_mol": -5.0, "entropy_at_298_K_J_mol_K": -206.1, "parting": ["Hf–Cl 3.15 Å, order 0.30", "H–N 1.60 Å, order 0.14"], "forming": ["Hf–N 2.13 Å, order 0.75", "H–Cl 1.37 Å, order 0.76"], "other_bonds_between_the_two": ["Hf–Si 3.11 Å, order 0.12"], "charge_on_the_first_reactants_atoms_e": 0.08, "structure_Å": "Hf 0.00 0.00 0.00; C -1.16 -2.14 -0.50; H -0.56 -3.04 -0.59; C -1.75 -1.62 0.68; H -1.66 -2.05 1.68; C -2.41 -0.41 0.36; H -2.92 0.24 1.06; C -2.25 -0.18 -1.03; H -2.63 0.67 -1.59; C -1.48 -1.25 -1.57; H -1.16 -1.36 -2.60; Cl 0.27 0.51 2.30; Cl -1.33 2.85 0.17; Cl 1.91 -1.35 -0.35; Si 2.06 2.05 -1.09; H 3.16 1.46 -1.90; H 2.06 3.52 -1.23; H 2.23 1.69 0.34; N 0.51 1.38 -1.53; H -0.51 2.38 -0.83; Si 0.20 1.23 -3.23; H -1.25 1.33 -3.50; H 0.91 2.32 -3.95; H 0.69 -0.08 -3.76"}], "lowest_complexes_found": [{"what": "the reactants' complex", "enthalpy_over_the_free_reactants_at_298_K_kJ_mol": {"ωB97M-V": -36.0, "PW6B95-D3(BJ)": -40.6, "PBE0-D3(BJ)": -32.1, "r²SCAN-D4": -23.0, "range": "17.6 kJ/mol, 53% of their mean size", "signs": "agree"}, "entropy_at_298_K_J_mol_K": -208.3, "parting": ["Hf–Cl 2.44 Å, order 0.93", "H–N 1.02 Å, order 0.88"], "forming": ["Hf–N 2.38 Å, order 0.39", "H–Cl 2.55 Å, order 0.00"], "charge_on_the_first_reactants_atoms_e": -0.05}]}], "rates": {"°C": [100, 200, 300, 400], "log10_rate_constant_cm3_per_molecule_and_s": {"ωB97M-V": [-26.7, -24.5, -23.1, -22.0], "PW6B95-D3(BJ)": [-26.0, -24.0, -22.6, -21.6], "PBE0-D3(BJ)": [-25.8, -23.8, -22.5, -21.5], "r²SCAN-D4": [-26.2, -24.1, -22.7, -21.7], "range": [0.9, 0.7, 0.6, 0.5]}, "ωB97M-V_log10_chance_per_collision": [-17.1, -15.0, -13.6, -12.6], "ωB97M-V_limited_at_300_°C_by": "a saddle", "ωB97M-V_tunnelling_factor_at_the_highest_saddle": [1.0, 1.0, 1.0, 1.0]}, "run_times": ["search over shapes, conformers and spins, with the learned potential OrbMol-v2, 4 runs (2 to 22 atoms): 10 to 185 s each on 4 vCPUs (AMD EPYC).", "ωB97X-D3(BJ) relaxations and vibrations, and single points in four functionals, in PySCF (14 atoms): 1,043 s on 8 vCPUs (AMD EPYC).", "ωB97X-D3(BJ) relaxations and vibrations, and single points in four functionals, in PySCF, 2 runs (2 to 10 atoms): 8 to 154 s each on 4 vCPUs (AMD EPYC, Intel Xeon).", "ωB97X-D3(BJ) relaxations and vibrations, and single points in four functionals, in PySCF (22 atoms): 4,402 s on 16 vCPUs (AMD EPYC).", "search for a reaction's path, with the learned potential OrbMol-v2, 2 runs (24 atoms): 838 to 1,189 s each on 16 vCPUs (AMD EPYC).", "ωB97X-D3(BJ) saddle search and vibrations, and single points in four functionals, in PySCF (24 atoms): 3,088 s on 16 vCPUs (AMD EPYC).", "ωB97X-D3(BJ) relaxation of a complex, its vibrations, and single points in four functionals, in PySCF (24 atoms): 4,455 s on 16 vCPUs (AMD EPYC)."]}